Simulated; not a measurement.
{"formula": "CsEuTaS4", "space_group": "P2_1/m", "property": "Bader charges", "method": {"name": "r²SCAN+rVV10, with Bader's analysis of the density", "program": "our DFT code", "known_error": "In our tests on over 100 crystals, our DFT code's and VASP's mean charges of an element differed by 0.01 e in the median, and by about 0.3 e at most, in perchlorates, where our DFT code's match a calculation with all the electrons."}, "notes": ["A Bader charge is not an oxidation state: in a salt it's usually smaller, and in an alloy it also counts how the atoms share the space.", "Our own script averages the atoms' charges, and gives any maximum of the density on a bond between two like atoms of a non-metal or metalloid to those atoms.", "The values leave out spin–orbit coupling.", "The remaining notes are on the crystal's structure and ground state.", "r²SCAN can make the volume of a compound of divalent Eu 5% too small.", "r²SCAN puts europium's filled 4f states too high, so the real gap may be much wider than r²SCAN's.", "With spin–orbit coupling a gap in r²SCAN+rVV10 is usually too narrow, so it needn't be nearer the real one than the gap without.", "r²SCAN+rVV10 can choose the wrong magnetic order, or give one to a crystal that really has none."], "caution": "The crystal's structure or ground state is in some doubt; see the notes after the results.", "values": {"mean_charges_e": {"Cs": 0.84, "Eu": 1.55, "Ta": 2.01, "S": -1.1}, "mean_basin_volumes_Å3": {"Cs": 38.8, "Eu": 20.3, "Ta": 14.2, "S": 33.9}}, "structure": {"cell": {"a": 6.81, "b": 6.882, "c": 9.465, "beta": 108.49}, "sites": [["Cs", "2e", 0.2244, 0.25, 0.4364], ["Eu", "2e", 0.2724, 0.25, 0.9536], ["Ta", "2e", 0.7117, 0.25, 0.8276], ["S", "2e", 0.9115, 0.25, 0.6754], ["S", "2e", 0.9161, 0.25, 0.0679], ["S", "4f", 0.5081, 0.008, 0.2112]], "relaxed_in": "r²SCAN+rVV10", "starting_structure": "a guess, made by putting other elements into another crystal's structure, and relaxing or resizing it with learned potentials"}, "ground_state": {"method": "r²SCAN+rVV10", "program": "our DFT code", "energy_above_hull_meV_per_atom": 21, "magnetic_order": "ferromagnetic", "kind_of_order_is_decided_in_this_method": false}, "notes_on_the_results": {"notes": ["The remaining notes are on the crystal's structure and ground state.", "The magnetic order is undecided, since the lowest states are too close to rank with confidence."]}, "run_times": {"this_property": ["Our DFT code, r²SCAN+rVV10 single point with Bader charges (14 atoms, 120 k-points, spin-polarised): 68 s on 16 vCPUs (Intel Xeon)."]}}